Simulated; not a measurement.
{"material": "R-3c AlF₃(01-12) on P-3m1 SrZn₂P₂(0001)", "family": "junctions of semiconductors and insulators", "design": {"substrate": "SrZn2P2", "film": "AlF3", "fit": 1}, "method": "One abrupt interface between two stoichiometric slabs in vacuum, at 0 K, with the film strained to the substrate. Indices are on the axes of each space group's standard setting. Each crystal was relaxed beforehand in r²SCAN+rVV10 in VASP. The learned potential PET-MAD ranked its faces and endings, and with D3 chose the arrangement, and but for magnetic metals and some other magnets set the film's thinning and inner displacements and each slab's far face, which DFT holds as they are. r²SCAN+rVV10 in our DFT code (PAW, 480 eV, dipole correction) relaxed up to 6 Å on each side of the interface, and the same atoms of each slab alone, for up to three pairs of endings. The values are those of the pair with the highest work of separation less the cost of its two cuts, which is the potential's less what the bare slabs gain in DFT. Band edges are those of the unstrained bulk crystals in HSE06, plus any spin–orbit shift from r²SCAN in VASP, lined up by the atoms' potentials in each slab's middle, and followed to the interface along any field there.", "check_against_measurements": {"summary": "The valence offsets were compared with published measurements on 103 pairs, whatever face was measured, and the conduction offsets on 40, many of them derived from measured gaps. They were 0.91 and 0.93 eV off (root mean square). Half of the valence offsets were within 0.38 eV, but 19 missed by over 1 eV, and the worst by 3.9 eV. Sorted afterwards, those with a face that is said to be made neutral by a partly filled plane, or with a warning of a field, did no better than predicting no change, and those with a gap of over 6 eV were about 1.2 eV off. The work and the dipole are unchecked. About a fifth of the library was added after this comparison: most of its magnets, ordered alloys and semimetals, every crystal of over 24 atoms, and those with Pr, Nd or a noble gas.", "properties": {"valence offset": {"bar": "missed, with a mean error in a change of 0.92 eV, against a bar of 0.35 and 1.76 for predicting no change", "least_change_taken_as_resolved": "0.95 eV"}, "conduction offset": {"bar": "missed, with a mean error in a change of 0.70 eV, against a bar of 0.35 and 1.42 for predicting no change", "least_change_taken_as_resolved": "0.95 eV"}}}, "known_limit": "Our DFT code often warns that a k-mesh, which is shifted off Γ, lacks the crystal's symmetry. For 107 bulk crystals with that warning, the HSE06 gaps were within 0.1 eV of VASP's. Its effect on the slabs is untested.", "warnings": ["Nothing tests how far the two crystals would react in time, or whether this interface could be grown. Other faces, endings or oxygen contents can give very different values."], "caution": "Some of these results are doubtful; see the notes after them.", "substrate": {"formula": "SrZn2P2", "space_group": "P-3m1", "lattice_lengths_A": [4.068, 4.068, 7.079], "face": "(0001)", "cells_in_the_ending": 1, "outer_planes_before_relaxing": "Zn, P at 0.7 Å, Sr at 2.6 Å", "on_the_relaxed_bare_face": "each element's outermost atom lies at a depth of 0.0 Å for Zn, 0.3 Å for P and 2.4 Å for Sr", "hse06_gap_eV": 1.45, "r2scan_rvv10_gap_without_spin_orbit_coupling_eV": 1.05, "spin_orbit_coupling_included": true, "bare_ionisation_energy_eV": 5.01, "bare_electron_affinity_eV": 3.57}, "film": {"formula": "AlF3", "space_group": "R-3c", "lattice_lengths_A": [4.795, 4.795, 12.48], "face": "(01-12)", "cells_in_the_ending": 1, "outer_planes_before_relaxing": "F, F₂ at 1.4 Å, Al₂ at 1.7 Å, F₂ at 2.1 Å (the cut goes through a plane of F₂, and leaves it partly filled, with F)", "on_the_relaxed_bare_face": "each element's outermost atom lies at a depth of 0.0 Å for F and 1.6 Å for Al", "note": "The lattice lengths are the unstrained crystal's, and the bare levels the strained film's.", "hse06_gap_eV": 10.75, "r2scan_rvv10_gap_without_spin_orbit_coupling_eV": 9.22, "spin_orbit_coupling_included": false, "bare_ionisation_energy_eV": 13.49, "bare_electron_affinity_eV": 2.74}, "fit": "3 cells of AlF₃(01-12) on 5 of SrZn₂P₂(0001), with [20-2-1] along [1-100], in 71.7 Å² and 244 atoms; the film is strained by +2.7% and −2.9% in the plane and +0.2% along its normal", "values": {"valence_offset_eV": -9.0, "conduction_offset_eV": 0.3, "work_of_separation_J_per_m2": 0.3, "shortest_distance_across_A": 2.11, "interface_dipole_eV": -0.53, "alignment": "straddling (type I), with the lower conduction edge in SrZn₂P₂ and the higher valence edge in SrZn₂P₂"}, "standard_errors": {}, "definitions": {"valence_offset_eV": "The film's valence edge less the substrate's.", "conduction_offset_eV": "The film's conduction edge less the substrate's.", "work_of_separation_J_per_m2": "The energy to part the interface into two relaxed slabs, with the film still strained.", "shortest_distance_across_A": "The shortest distance between an atom of the substrate and one of the film.", "interface_dipole_eV": "How far joining raises the film's levels against the substrate's, from where a common vacuum level puts them."}, "search": ["the learned potential PET-MAD, with D3's dispersion, relaxed 32 placings, and has a work of separation of 0.51 J/m² for this one", "SrZn₂P₂ ends, before relaxing and in one cell of its face, in Zn, P at 0.7 Å, Sr at 2.6 Å", "AlF₃ ends, before relaxing and in one cell of its face, in F, F₂ at 1.4 Å, Al₂ at 1.7 Å, F₂ at 2.1 Å (the cut goes through a plane of F₂, and leaves it partly filled, with F)"], "other_endings": [], "bonding": "shortest distance across 2.11 Å (F–Zn, the film's atom first); contacts within 1.17 times their covalent radii and 0.7 Å of both atoms' shortest: none", "structure": {"cell_A": [[0.0, 7.046, 0.0], [-10.17, -3.523, 0.0], [0.0, 0.0, 64.0]], "symbols": "Zn P Sr P Zn Zn P Sr P Zn Zn P Sr P Zn Zn P Sr P Zn Zn P Sr P Zn Zn P Sr P Zn Zn P Sr P Zn Zn P Sr P Zn Zn P Sr P Zn Zn P Sr P Zn Zn P Sr P Zn Zn P Sr P Zn Zn P Sr P Zn Zn P Sr P Zn Zn P Sr P Zn Zn P Sr P Zn Zn P Sr P Zn Zn P Sr P Zn Zn P Sr P Zn Zn P Sr P Zn F F F Al Al F F F F F F Al Al F F F F F F Al Al F F F F F F Al Al F F F F F F Al Al F F F F F F Al Al F F F F F F Al Al F F F F F F Al Al F F F F F F Al Al F F F F F F Al Al F F F F F F Al Al F F F F F F Al Al F F F F F F Al Al F F F F F F Al Al F F F F F F Al Al F F F F F F Al Al F F F F F F Al Al F F F F F F Al Al F F F", "substrate_atoms": 100, "positions_from_the_learned_potential_A": [[-6.1, 1.18, 7.48], [-8.14, 2.35, 7.83], [-8.14, 0.0, 9.9], [-6.1, 1.17, 11.83], [-8.14, 2.35, 12.5], [-6.1, 1.17, 14.34], [-8.14, 2.35, 15.01], [-8.14, -0.0, 16.96], [-6.1, 1.17, 18.91], [-8.14, 2.35, 19.58], [-6.1, 1.17, 21.42], [-8.14, 2.35, 22.09], [-8.14, -0.0, 24.04], [-6.1, 1.17, 25.99], [-8.14, 2.35, 26.65], [-6.1, 1.17, 28.5], [-8.14, 2.34, 29.16], [-8.15, 0.01, 31.21], [-6.08, 1.17, 33.09], [-8.12, 2.38, 33.66], [-2.04, 1.18, 7.48], [-4.07, 2.35, 7.83], [-4.07, 0.0, 9.9], [-2.03, 1.17, 11.83], [-4.07, 2.35, 12.5], [-2.03, 1.17, 14.34], [-4.07, 2.35, 15.01], [-4.07, -0.0, 16.96], [-2.03, 1.17, 18.91], [-4.07, 2.35, 19.58], [-2.03, 1.17, 21.42], [-4.07, 2.35, 22.09], [-4.07, -0.0, 24.04], [-2.03, 1.17, 25.99], [-4.07, 2.35, 26.65], [-2.03, 1.17, 28.5], [-4.07, 2.35, 29.14], [-4.09, -0.02, 31.06], [-2.06, 1.14, 32.99], [-4.06, 2.33, 33.4], [-4.07, 4.7, 7.48], [-6.11, -1.17, 7.83], [-6.1, 3.52, 9.9], [-4.07, 4.7, 11.83], [-6.1, -1.17, 12.5], [-4.07, 4.7, 14.34], [-6.1, -1.17, 15.01], [-6.1, 3.52, 16.96], [-4.07, 4.7, 18.91], [-6.1, -1.17, 19.58], [-4.07, 4.7, 21.42], [-6.1, -1.17, 22.09], [-6.1, 3.52, 24.04], [-4.07, 4.7, 25.99], [-6.1, -1.17, 26.65], [-4.07, 4.7, 28.5], [-6.12, -1.18, 29.15], [-6.14, 3.53, 31.15], [-4.04, 4.66, 33.0], [-6.01, -1.16, 33.61], [-8.14, -2.35, 7.48], [-0.0, 2.35, 7.83], [-0.0, 0.0, 9.9], [-8.14, -2.35, 11.83], [-0.0, 2.35, 12.5], [-8.14, -2.35, 14.34], [-0.0, 2.35, 15.01], [0.0, 0.0, 16.96], [-8.14, -2.35, 18.91], [-0.0, 2.35, 19.58], [-8.14, -2.35, 21.42], [-0.0, 2.35, 22.09], [0.0, 0.0, 24.04], [-8.14, -2.35, 25.99], [-0.0, 2.35, 26.65], [-8.14, -2.35, 28.5], [-10.16, -1.18, 29.15], [-10.13, -3.51, 31.17], [-8.11, -2.3, 33.28], [-0.06, 2.36, 33.66], [-0.0, 4.7, 7.48], [-2.04, 5.87, 7.83], [-2.04, 3.52, 9.9], [-0.0, 4.7, 11.83], [-2.03, 5.87, 12.5], [-0.0, 4.7, 14.34], [-2.03, 5.87, 15.01], [-2.03, 3.52, 16.96], [-0.0, 4.7, 18.91], [-2.03, 5.87, 19.58], [-0.0, 4.7, 21.42], [-2.03, 5.87, 22.09], [-2.03, 3.52, 24.04], [-0.0, 4.7, 25.99], [-2.03, 5.87, 26.65], [-0.0, 4.7, 28.5], [-2.02, 5.87, 29.14], [-2.0, 3.51, 31.09], [-0.02, 4.73, 33.2], [-2.06, 5.87, 33.43], [-9.8, 2.78, 56.52], [-7.25, 1.24, 55.04], [-5.27, 2.67, 55.21], [-0.11, 6.46, 54.93], [-6.89, 2.9, 54.57], [-6.64, 4.64, 54.57], [-8.58, 3.26, 54.35], [-6.52, 2.52, 52.92], [-7.29, -0.43, 53.06], [-7.35, -2.53, 51.56], [-8.69, 2.38, 51.66], [-7.01, 2.75, 51.22], [-0.23, 6.28, 51.3], [-6.65, 0.98, 50.94], [-5.31, 3.11, 50.86], [-10.08, 2.38, 49.53], [-7.44, 2.99, 49.53], [-7.49, 0.85, 48.09], [-5.44, 2.24, 48.18], [-0.35, 6.13, 47.79], [-7.14, 2.61, 47.8], [-6.79, 4.36, 47.48], [-8.84, 2.97, 47.4], [-6.82, 2.24, 46.06], [-7.57, -0.67, 46.07], [-7.63, 4.23, 44.63], [-8.96, 2.1, 44.72], [-7.27, 2.47, 44.33], [-0.49, 5.99, 44.33], [-6.92, 0.7, 44.02], [-5.58, 2.83, 43.94], [-0.18, 5.62, 42.6], [-7.71, 2.71, 42.6], [-7.77, 0.58, 41.14], [-5.72, 1.96, 41.23], [-0.63, 5.85, 40.92], [-7.42, 2.34, 40.87], [-7.08, 4.09, 40.54], [-9.12, 2.69, 40.44], [-7.1, 1.98, 39.06], [-7.92, -0.97, 39.21], [-7.78, 3.93, 37.51], [-9.24, 1.8, 37.77], [-7.51, 2.1, 37.3], [-7.51, -1.37, 37.59], [-7.13, 0.29, 37.12], [-5.76, 2.4, 36.88], [-8.04, 2.24, 35.68], [-6.41, -0.74, 56.52], [-3.86, 4.76, 55.04], [-1.88, 6.19, 55.21], [-6.89, -0.58, 54.93], [-3.5, -0.63, 54.57], [-3.25, 1.12, 54.57], [-5.19, -0.26, 54.35], [-3.13, -1.01, 52.92], [-3.9, 3.1, 53.06], [-3.96, 0.99, 51.56], [-5.3, -1.14, 51.66], [-3.62, -0.77, 51.22], [-7.01, -0.77, 51.3], [-3.26, 4.5, 50.94], [-1.92, -0.41, 50.86], [-6.69, -1.15, 49.53], [-4.05, -0.54, 49.53], [-4.1, 4.37, 48.09], [-2.05, 5.76, 48.18], [-7.14, -0.92, 47.79], [-3.75, -0.91, 47.8], [-3.4, 0.84, 47.48], [-5.45, -0.55, 47.4], [-3.43, 5.76, 46.06], [-4.18, 2.85, 46.07], [-4.24, 0.71, 44.63], [-5.57, -1.42, 44.72], [-3.88, -1.06, 44.33], [-7.27, -1.05, 44.33], [-3.53, 4.22, 44.02], [-2.19, -0.69, 43.94], [-6.96, -1.42, 42.6], [-4.32, -0.81, 42.6], [-4.37, 4.1, 41.15], [-2.33, 5.48, 41.25], [-7.41, -1.19, 40.93], [-4.02, -1.18, 40.87], [-3.69, 0.58, 40.54], [-5.73, -0.83, 40.45], [-3.69, 5.5, 39.07], [-4.48, 2.6, 39.19], [-4.41, 0.44, 37.66], [-5.84, -1.76, 37.91], [-4.17, -1.37, 37.3], [-4.16, 2.2, 37.56], [-3.82, 3.86, 37.05], [-2.41, 5.95, 36.86], [-4.86, -1.13, 35.76], [-3.02, 2.78, 56.52], [-0.47, 1.24, 55.04], [-8.66, -0.86, 55.21], [-3.5, 2.94, 54.93], [-0.11, 2.9, 54.57], [-10.03, 1.12, 54.57], [-1.8, 3.26, 54.35], [-9.91, -1.01, 52.92], [-0.51, 6.62, 53.06], [-0.57, 4.51, 51.56], [-1.91, 2.38, 51.66], [-0.23, 2.75, 51.22], [-3.62, 2.75, 51.3], [-10.04, -2.54, 50.94], [-8.7, -0.41, 50.86], [-3.3, 2.38, 49.53], [-0.66, 2.99, 49.53], [-0.71, 0.85, 48.09], [-8.83, -1.28, 48.18], [-3.74, 2.61, 47.79], [-0.36, 2.61, 47.8], [-0.01, 4.36, 47.48], [-2.06, 2.97, 47.4], [-0.04, 2.24, 46.06], [-0.79, 6.37, 46.07], [-0.85, 4.23, 44.63], [-2.18, 2.1, 44.72], [-0.49, 2.47, 44.33], [-3.88, 2.47, 44.33], [-0.14, 0.7, 44.02], [-8.97, -0.69, 43.94], [-3.57, 2.1, 42.6], [-0.93, 2.71, 42.6], [-0.99, 0.58, 41.13], [-9.12, -1.57, 41.24], [-4.02, 2.34, 40.93], [-0.64, 2.33, 40.86], [-0.3, 4.09, 40.53], [-2.34, 2.68, 40.44], [-0.39, 1.98, 39.03], [-1.12, 6.08, 39.17], [-1.03, 3.95, 37.49], [-2.46, 1.82, 37.52], [-0.69, 2.14, 37.24], [-0.78, 5.7, 37.52], [-0.39, 0.3, 37.03], [-9.1, -1.1, 36.94], [-0.95, 2.36, 35.57]], "relaxed_positions_A": [[-6.1, 1.18, 7.48], [-8.14, 2.35, 7.83], [-8.14, 0.0, 9.9], [-6.1, 1.17, 11.83], [-8.14, 2.35, 12.5], [-6.1, 1.17, 14.34], [-8.14, 2.35, 15.01], [-8.14, 0.0, 16.96], [-6.1, 1.17, 18.91], [-8.14, 2.35, 19.58], [-6.1, 1.17, 21.42], [-8.14, 2.35, 22.09], [-8.14, 0.0, 24.04], [-6.1, 1.17, 25.99], [-8.14, 2.35, 26.65], [-6.1, 1.17, 28.5], [-8.14, 2.34, 29.17], [-8.14, 0.0, 31.17], [-6.08, 1.16, 33.15], [-8.12, 2.36, 33.6], [-2.04, 1.18, 7.48], [-4.07, 2.35, 7.83], [-4.07, 0.0, 9.9], [-2.03, 1.17, 11.83], [-4.07, 2.35, 12.5], [-2.03, 1.17, 14.34], [-4.07, 2.35, 15.01], [-4.07, 0.0, 16.96], [-2.03, 1.17, 18.91], [-4.07, 2.35, 19.58], [-2.03, 1.17, 21.42], [-4.07, 2.35, 22.09], [-4.07, 0.0, 24.04], [-2.03, 1.17, 25.99], [-4.07, 2.35, 26.65], [-2.03, 1.17, 28.5], [-4.07, 2.35, 29.16], [-4.08, -0.03, 31.06], [-2.07, 1.13, 33.06], [-4.06, 2.32, 33.43], [-4.07, 4.7, 7.48], [-6.11, -1.17, 7.83], [-6.1, 3.52, 9.9], [-4.07, 4.7, 11.83], [-6.1, -1.17, 12.5], [-4.07, 4.7, 14.34], [-6.1, -1.17, 15.01], [-6.1, 3.52, 16.96], [-4.07, 4.7, 18.91], [-6.1, -1.17, 19.58], [-4.07, 4.7, 21.42], [-6.1, -1.17, 22.09], [-6.1, 3.52, 24.04], [-4.07, 4.7, 25.99], [-6.1, -1.17, 26.65], [-4.07, 4.7, 28.5], [-6.12, -1.18, 29.16], [-6.12, 3.52, 31.12], [-4.05, 4.65, 33.07], [-6.03, -1.18, 33.58], [-8.14, -2.35, 7.48], [-0.0, 2.35, 7.83], [-0.0, 0.0, 9.9], [-8.14, -2.35, 11.83], [0.0, 2.35, 12.5], [-8.14, -2.35, 14.34], [0.0, 2.35, 15.01], [0.0, 0.0, 16.96], [-8.14, -2.35, 18.91], [0.0, 2.35, 19.58], [-8.14, -2.35, 21.42], [0.0, 2.35, 22.09], [0.0, 0.0, 24.04], [-8.14, -2.35, 25.99], [0.0, 2.35, 26.65], [-8.14, -2.35, 28.5], [-10.16, -1.18, 29.17], [-10.14, -3.52, 31.14], [-8.12, -2.31, 33.31], [-0.06, 2.35, 33.61], [-0.0, 4.7, 7.48], [-2.04, 5.87, 7.83], [-2.04, 3.52, 9.9], [-0.0, 4.7, 11.83], [-2.03, 5.87, 12.5], [0.0, 4.7, 14.34], [-2.03, 5.87, 15.01], [-2.03, 3.52, 16.96], [0.0, 4.7, 18.91], [-2.03, 5.87, 19.58], [0.0, 4.7, 21.42], [-2.03, 5.87, 22.09], [-2.03, 3.52, 24.04], [0.0, 4.7, 25.99], [-2.03, 5.87, 26.65], [0.0, 4.7, 28.5], [-2.02, 5.87, 29.16], [-2.01, 3.5, 31.08], [-0.02, 4.71, 33.2], [-2.06, 5.85, 33.45], [-9.81, 2.8, 56.53], [-7.27, 1.26, 55.05], [-5.29, 2.68, 55.22], [-0.13, 6.48, 54.93], [-6.9, 2.91, 54.58], [-6.65, 4.66, 54.58], [-8.6, 3.28, 54.36], [-6.54, 2.53, 52.93], [-7.31, -0.41, 53.07], [-7.36, -2.52, 51.57], [-8.7, 2.4, 51.67], [-7.02, 2.77, 51.23], [-0.24, 6.3, 51.31], [-6.67, 1.0, 50.95], [-5.33, 3.13, 50.87], [-10.09, 2.4, 49.54], [-7.45, 3.01, 49.54], [-7.51, 0.87, 48.1], [-5.45, 2.26, 48.19], [-0.37, 6.15, 47.8], [-7.15, 2.63, 47.8], [-6.8, 4.38, 47.49], [-8.85, 2.99, 47.41], [-6.84, 2.26, 46.07], [-7.59, -0.66, 46.08], [-7.64, 4.25, 44.63], [-8.97, 2.12, 44.73], [-7.28, 2.49, 44.34], [-0.5, 6.01, 44.34], [-6.93, 0.72, 44.03], [-5.59, 2.85, 43.95], [-0.19, 5.64, 42.61], [-7.72, 2.73, 42.61], [-7.76, 0.6, 41.17], [-5.72, 1.99, 41.27], [-0.64, 5.88, 40.91], [-7.42, 2.35, 40.85], [-7.08, 4.11, 40.59], [-9.12, 2.72, 40.48], [-7.12, 2.03, 39.09], [-7.91, -0.97, 39.21], [-7.77, 3.97, 37.55], [-9.24, 1.86, 37.82], [-7.53, 2.14, 37.28], [-7.5, -1.33, 37.55], [-7.14, 0.34, 37.15], [-5.78, 2.45, 36.91], [-8.09, 2.25, 35.7], [-6.42, -0.72, 56.53], [-3.88, 4.78, 55.05], [-1.9, 6.21, 55.22], [-6.91, -0.56, 54.93], [-3.51, -0.61, 54.58], [-3.26, 1.14, 54.58], [-5.21, -0.24, 54.36], [-3.15, -0.99, 52.93], [-3.92, 3.11, 53.07], [-3.97, 1.01, 51.57], [-5.31, -1.12, 51.67], [-3.63, -0.76, 51.23], [-7.02, -0.75, 51.31], [-3.28, 4.52, 50.95], [-1.94, -0.39, 50.87], [-6.7, -1.13, 49.54], [-4.06, -0.52, 49.54], [-4.12, 4.39, 48.1], [-2.06, 5.78, 48.19], [-7.15, -0.9, 47.8], [-3.76, -0.9, 47.8], [-3.41, 0.86, 47.49], [-5.46, -0.53, 47.41], [-3.45, 5.78, 46.07], [-4.2, 2.87, 46.08], [-4.25, 0.73, 44.63], [-5.58, -1.4, 44.73], [-3.89, -1.04, 44.34], [-7.28, -1.03, 44.34], [-3.54, 4.24, 44.03], [-2.2, -0.67, 43.95], [-6.97, -1.41, 42.61], [-4.33, -0.8, 42.61], [-4.37, 4.13, 41.17], [-2.33, 5.51, 41.28], [-7.42, -1.17, 40.92], [-4.02, -1.17, 40.85], [-3.69, 0.6, 40.59], [-5.73, -0.81, 40.5], [-3.7, 5.53, 39.1], [-4.47, 2.6, 39.19], [-4.39, 0.49, 37.68], [-5.83, -1.71, 37.94], [-4.17, -1.32, 37.3], [-4.16, 2.24, 37.52], [-3.83, 3.91, 37.08], [-2.41, 5.99, 36.9], [-4.88, -1.07, 35.79], [-3.03, 2.8, 56.53], [-0.49, 1.26, 55.05], [-8.68, -0.84, 55.22], [-3.52, 2.96, 54.93], [-0.12, 2.91, 54.58], [-10.04, 1.14, 54.58], [-1.82, 3.28, 54.36], [-9.93, -0.99, 52.93], [-0.53, 6.64, 53.07], [-0.58, 4.53, 51.57], [-1.92, 2.4, 51.67], [-0.24, 2.77, 51.23], [-3.63, 2.77, 51.31], [-10.06, -2.52, 50.95], [-8.72, -0.39, 50.87], [-3.31, 2.4, 49.54], [-0.67, 3.01, 49.54], [-0.72, 0.87, 48.1], [-8.84, -1.26, 48.19], [-3.76, 2.62, 47.8], [-0.37, 2.63, 47.8], [-0.02, 4.38, 47.49], [-2.07, 2.99, 47.41], [-0.06, 2.26, 46.07], [-0.81, 6.39, 46.08], [-0.86, 4.25, 44.63], [-2.19, 2.12, 44.73], [-0.5, 2.49, 44.34], [-3.89, 2.49, 44.34], [-0.15, 0.72, 44.03], [-8.98, -0.67, 43.95], [-3.58, 2.12, 42.61], [-0.94, 2.73, 42.61], [-0.97, 0.6, 41.17], [-9.12, -1.54, 41.27], [-4.03, 2.36, 40.91], [-0.64, 2.36, 40.85], [-0.3, 4.12, 40.57], [-2.35, 2.73, 40.49], [-0.37, 2.03, 39.07], [-1.11, 6.11, 39.19], [-1.02, 4.01, 37.6], [-2.45, 1.9, 37.63], [-0.7, 2.2, 37.25], [-0.77, 5.75, 37.51], [-0.41, 0.37, 37.06], [-9.12, -1.05, 37.0], [-1.01, 2.46, 35.62]], "largest_force_eV_per_A": 0.189}, "notes_on_the_results": {"warnings": ["The slab of AlF₃ carries a field, by which its levels are put 0.16 eV higher at the interface than in its middle. The values are less sure for that.", "AlF₃'s bare levels, and so the dipole, are those of its partly filled plane, and may be far from a real surface's. So may the line-up, where the crystals hardly bond."]}, "run_times": ["structure search with the learned potential PET-MAD and D3 (244 atoms): 1,119 s on 16 vCPUs (AMD EPYC).", "r²SCAN+rVV10 potentials and edges of a bulk crystal in our DFT code, 2 runs (5 to 8 atoms): 5 to 9 s each on 16 vCPUs (AMD EPYC).", "HSE06 band edges of a bulk crystal in our DFT code, 2 runs (5 to 8 atoms): 10 s each on 16 vCPUs (Intel Xeon).", "r²SCAN+rVV10 relaxation of a slab in our DFT code, 3 runs (100 to 244 atoms): 83 to 1,468 s each on 16 vCPUs (AMD EPYC, Intel Xeon).", "r²SCAN+rVV10 single point of a slab in our DFT code, 3 runs (100 to 244 atoms): 64 to 264 s each on 16 vCPUs (AMD EPYC, Intel Xeon)."]}